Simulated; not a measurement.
{"property": "cleavage", "host": "SnS2", "host_structure": "1T", "plane": "(0 0 0 1)", "series": ["The cleavage of 1T-SnS2", "The cleavage of 1T crystals on (0 0 0 1)"], "definition": "The work of separation is the energy to part the crystal at a cut, per unit area, and so is the sum of the two new faces' energies. The rigid one moves the two sides apart with no atom relaxed, and the traction is its slope with the opening. The cut is the one with the lowest relaxed work that was found in the plane's own cell, and the lowest work also counts any wider cell that was searched. Griffith's toughness is the stress intensity at which a sharp mode-I crack on this plane releases the lowest work, by anisotropic elasticity in plane strain. It is given as a range over the directions of the crack's front. It leaves out lattice trapping and plastic flow, so a ductile metal's real toughness is far higher. The z axis is the plane's normal, so a slab's upper face is (0 0 0 1).", "method": "r²SCAN+rVV10 in VASP 6.6.1 (a patched build), on 9 atoms that are 17.9 Å thick, in a cell of 3.66 × 3.66 Å at 60°, with about 12.5 Å of vacuum once they're apart. The learned potential PET-MAD ranked 2 cuts of the plane's own cell, and searched the lowest for other forms, in 36 relaxations from shakes and bursts of heat. It searched 1 doubled cell and the 2×2 one likewise, for reconstructions and stepped cuts, in 2464 more. r²SCAN+rVV10 then relaxed the starts that are listed, and every value and structure here is DFT's. No atom was added or removed, and a reconstruction of a longer period would be missed. Proposed forms in which a layer peels off were left out, since in a metastable crystal they begin another phase. So were clean faces on which the search's heat or hard shakes had put an atom on another element's site, or sunk one metal below another, which takes diffusion. The slab's middle, with 3 of its atoms, was held as in the crystal. The rest was relaxed on 48 k-points, and the energy is on 100 k-points, with Gaussian smearing of 0.1 eV and, where its faces differ, a dipole correction. A relaxation had that only if the slab has a gap and its two vacuum levels differ by over 1 eV. The closed cell has the same points in the plane, and its cut was opened by lengthening its third vector, with fewer points along that as it opens. All values are from plane waves to 600 eV and the PAW datasets Sn_d_GW and S_h. Stresses were corrected for the basis's Pulay stress. The clean cells were run without spin. rev-vdW-DF2 and optB88-vdW repeated the key energies, and the traction at r²SCAN+rVV10's peak, as single points on its structures, strained to their own lattices. The other functionals had the starting moments of r²SCAN+rVV10's magnetic states, and tried no others. Bader's charges are from critic2. Neighbours are listed out to 3.14 Å, or to 1.22 times the nearest one's distance if that is more, and gaps are those on the k-mesh. There is no spin–orbit coupling, zero-point motion or temperature.", "known_errors": "On the cases calculated so far, the main method missed its check against published measurements, most of them taken from abstracts or at second hand: Griffith's toughness was off by 31% (0.18 MPa√m) at the median of 37 measured planes of brittle crystals, and too low in 25, and the order was right in 92% of the pairs whose measurements differ by over 30%. The plane of lowest toughness was one that is seen to cleave most readily in 36 of 47 crystals. In a sample of planes, a finer k-mesh or a thicker slab moved the work by under 1%, but by 3% where a face reconstructs deeply. Single points in a second code, our DFT code, on the same structures gave most works within 2%, and all within about 4%. With dispersion a slab still attracts its images: twice the vacuum raised such functionals' works by up to 0.013 J/m², which is 3% of a layered crystal's. A harder search of the wider cells was then added wherever a wider form competes, except in metallic elements, but such a plane may have a still lower one. The traction is that of the cut of the lowest rigid work, and on the learned potential another cut's peak is over 10% lower in 4% of planes. ", "rigid_work_of_separation_J_per_m2": {"r2SCAN+rVV10": 0.28}, "relaxed_work_of_separation_J_per_m2": {"r2SCAN+rVV10": 0.28}, "agreement_on_the_lowest_work": "The methods span 0.055 J/m², or 18% of their mean size.", "peak_traction_GPa": {"r2SCAN+rVV10": 1.29, "rev-vdW-DF2": 1.33, "optB88-vdW": 1.45}, "agreement_on_the_traction": "The methods span 0.16 GPa, or 12% of their mean size.", "opening_at_the_peak_r2SCAN+rVV10_ang": 0.8, "Griffith_toughness_r2SCAN+rVV10_MPa_sqrt_m": [0.089, 0.089], "stiffness_along_the_normal_r2SCAN+rVV10_GPa": 27, "cut": {"bonds_broken_in_the_cell": "none", "outermost_atoms": "1 S on both faces", "gap_between_its_atomic_planes_ang": 3.03}, "perfect_crystal_r2SCAN+rVV10": {"space_group": "P-3m1 (164)", "conventional_cell_to_which_the_indices_refer": {"a_ang": 3.663, "c_ang": 5.958, "gamma": 120.0}, "gap_eV": 1.73, "atoms": [{"element": "S", "neighbours_ang": "3 Sn at 2.572", "bader_charge_e": -0.84}, {"element": "Sn", "neighbours_ang": "6 S at 2.572", "bader_charge_e": 1.67}]}, "rigid_opening_r2SCAN+rVV10": {"columns": ["opening_ang", "energy_J_per_m2", "traction_GPa", "gap_eV"], "rows": ["0 | 0.0 | 0.01 | 1.75", "0.15 | 0.005 | 0.61 | 1.78", "0.3 | 0.017 | 0.98 | 1.8", "0.45 | 0.033 | 1.17 | 1.82", "0.6 | 0.051 | 1.26 | 1.83", "0.74 | 0.069 | 1.29 | 1.84", "0.8 | 0.076 | 1.29 | 1.85", "1.05 | 0.107 | 1.18 | 1.86", "1.4 | 0.143 | 0.95 | 1.88", "1.9 | 0.182 | 0.65 | 1.89", "2.6 | 0.216 | 0.37 | 1.9", "3.6 | 0.242 | 0.21 | 1.9", "apart | 0.28 | – | 1.9"]}, "starts_on_the_coarser_mesh_r2SCAN+rVV10": [{"start": "the rigid cut", "work_J_per_m2": 0.28, "ended": "as the one given"}, {"start": "the potential's lowest", "work_J_per_m2": 0.3}, {"start": "a shake of the best", "work_J_per_m2": 0.28}, {"start": "the potential's lowest", "cells": 2, "work_J_per_m2": 0.3}], "relaxed_slab_r2SCAN+rVV10": {"slab_gap_eV": 1.9, "ionisation_energy_of_the_highest_filled_level_which_may_be_a_surface_state_eV": 7.1, "outermost_atoms_of_either_face": [{"element": "S", "depth_ang": 0.0, "moved_outwards_ang": 0.0, "moved_sideways_ang": 0.0, "neighbours_ang": "3 Sn at 2.572", "bader_charge_e": -0.84}, {"element": "Sn", "depth_ang": 1.46, "moved_outwards_ang": 0.0, "moved_sideways_ang": 0.0, "neighbours_ang": "6 S at 2.572", "bader_charge_e": 1.67}], "structure": {"cell_ang": [[3.663, 0.0, 0.0], [1.831, 3.172, 0.0], [0.0, 0.0, 27.3]], "atoms_ang": ["S -1.831 1.057 6.250", "Sn 0.000 0.000 7.714", "S -1.831 -1.057 9.179", "S -1.831 1.057 12.208", "Sn 0.000 0.000 13.673", "S -1.831 -1.057 15.137", "S -1.831 1.057 18.166", "Sn 0.000 0.000 19.631", "S -1.831 -1.057 21.095"]}}, "run_times": ["r²SCAN+rVV10 relaxation of the crystal, in VASP (3 atoms): 1,104 s on 16 vCPUs (Intel Xeon).", "a search of cuts and their faces on the learned potential PET-MAD (9 atoms): 66 s on 16 vCPUs (AMD EPYC).", "r²SCAN+rVV10 relaxation of a slab, in VASP, 4 runs (9 to 18 atoms): 82 to 897 s each on 16 vCPUs (AMD EPYC, Intel Xeon).", "r²SCAN+rVV10 relaxation of a slab, from a shake, in VASP (9 atoms): 571 s on 16 vCPUs (Intel Xeon).", "r²SCAN+rVV10 single point of the closed cell, in VASP (9 atoms): 137 s on 16 vCPUs (AMD EPYC).", "r²SCAN+rVV10 single point of a slab, in VASP, 2 runs (9 atoms): 139 to 185 s each on 16 vCPUs (AMD EPYC).", "r²SCAN+rVV10 single point of a partly opened cut, in VASP, 11 runs (9 atoms): 82 to 222 s each on 16 vCPUs (AMD EPYC, Intel Xeon).", "rev-vdW-DF2 relaxation of the crystal, in VASP (3 atoms): 253 s on 16 vCPUs (AMD EPYC).", "rev-vdW-DF2 single point of the closed cell, in VASP (9 atoms): 86 s on 16 vCPUs (AMD EPYC).", "rev-vdW-DF2 single point of a slab, in VASP, 2 runs (9 atoms): 60 to 65 s each on 16 vCPUs (AMD EPYC).", "rev-vdW-DF2 single point of a partly opened cut, in VASP (9 atoms): 58 s on 16 vCPUs (Intel Xeon).", "optB88-vdW relaxation of the crystal, in VASP (3 atoms): 255 s on 16 vCPUs (AMD EPYC).", "optB88-vdW single point of the closed cell, in VASP (9 atoms): 52 s on 16 vCPUs (Intel Xeon).", "optB88-vdW single point of a slab, in VASP, 2 runs (9 atoms): 51 to 64 s each on 16 vCPUs (AMD EPYC, Intel Xeon).", "optB88-vdW single point of a partly opened cut, in VASP (9 atoms): 129 s on 16 vCPUs (Intel Xeon).", "a search of faces in a wider cell on the learned potential PET-MAD, 4 runs (18 to 36 atoms): 477 to 4,595 s each on 16 vCPUs (AMD EPYC, Intel Xeon).", "r²SCAN+rVV10 phonons and stiffness of the unstrained crystal, in VASP (24 atoms): 2,078 s on 32 vCPUs (AMD EPYC)."]}